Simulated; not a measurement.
{"formula": "Ra3SrSn2O6", "space_group": "P-3m1", "property": "band gap", "method": {"name": "HSE06, without phonons or spin–orbit coupling, but for the values that name the coupling", "program": "dft", "known_error": "In our tests on 31 oxides and halides of Zn, Cd, Ga, In, Ge, Sn or Sb, HSE06's gap was nearly always narrower than the measured one, by 0.55 eV on average."}, "notes": ["The change that spin–orbit coupling makes to the gap is from HSE06 made self-consistent with it.", "The remaining notes are on the crystal's structure and ground state.", "Nearly all the compounds of Ra from which the hull is built are copies of like elements' compounds, so a missing competing phase is likelier than usual."], "values": {"band_gap_eV": 2.63, "gap_type": "indirect", "valence_top_at": "Γ", "conduction_bottom_at": "K", "least_direct_gap_eV": 2.97, "least_direct_gap_at": "Γ", "band_gap_with_spin_orbit_eV": 2.63, "least_direct_gap_with_spin_orbit_eV": 2.96}, "structure": {"cell": {"a": 6.318, "c": 7.324}, "sites": [["Ra", "1a", 0, 0, 0], ["Ra", "2d", "1/3", "2/3", 0.3727], ["Sr", "1b", 0, 0, 0.5], ["Sn", "2d", "1/3", "2/3", 0.8498], ["O", "6i", 0.177, 0.823, 0.7003]], "relaxed_in": "r²SCAN", "starting_structure": "a guess, made by putting other elements into another crystal's structure, with its cell estimated from like compounds, by learned potentials and a fit to DFT's volumes"}, "ground_state": {"method": "r²SCAN", "program": "dft", "energy_above_hull_meV_per_atom": 0, "band_gap_eV": 2.24, "band_gap_with_spin_orbit_eV": 2.24, "magnetic_order": "none"}, "run_times": {"this_property": ["HSE06 single point with band energies (12 atoms, 4×4×4 k-mesh, bands at 3 k-points): 51 s on 32 vCPUs (Intel Xeon).", "HSE06 single point (12 atoms, 18 k-points): 14 s on 16 vCPUs (Intel Xeon).", "HSE06+SOC single point (12 atoms, 18 k-points): 3.4 min on 32 vCPUs (Intel Xeon).", "Together these used 2.3 vCPU-hours."]}}